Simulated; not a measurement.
{"property": "segregation of a dopant, solute or vacancy to a planar fault", "host": "Al3Sc", "host_structure": "L1₂", "fault": "coherent twin boundary on (1 1 1)", "guest": "Mg on a site of Sc", "series": ["Guests on sites of Sc at the coherent twin boundary on (1 1 1) in L1₂ Al3Sc"], "definition": "A segregation energy is that of the cell with the guest at a site, less that with it at the reference, 7.1 Å from the fault's middle. A negative one means that the fault binds the guest. The crystal is mirrored across the boundary.", "method": "r²SCAN in VASP 6.6.1, with plane waves and PAW, in a fixed periodic cell of 168 sites, in which the faults lie 16 Å apart and the guest 10.0 Å from its images. The learned potential PET-MAD, which knows no charge, relaxed 12 starts, with the guest or its neighbours pushed off each site. r²SCAN relaxed every atom, from each ideal site, with no shake to break a start's symmetry. It took the PAW files Sc_sv, Al and Mg, and our own optimiser moved the atoms. Any Bader charges are critic2's, on VASP's grid, and any moments are within the PAW spheres. The plane waves had a cutoff of 350 eV, with Gaussian smearing of 0.2 eV, and energies are taken to zero width. It was relaxed on 3×3×1 k-points, and its energy is on 7×7×2. Each final structure was run with and without spin, on the coarser mesh, and the lower state kept. PBEsol and RPBE repeated the main sites as single points on r²SCAN's structures, at 350 and 350 eV. The structures were scaled by 0.997 for PBEsol and 1.012 for RPBE, which brings the pure host to that functional's own volume. There is no spin–orbit coupling, and no vibration or temperature. Neighbours are listed out to 3.52 Å, or to 1.22 times the nearest one's distance if that is more. The clean fault's and the perfect crystal's values are from smaller cells, with their own meshes and cutoffs.", "known_errors": "These segregation energies haven't been checked against measurements. Wider or longer cells, or denser k-meshes, moved the energies of ten substitutional solutes in nonmagnetic elemental metals by 0.005 eV (5%) on average, and at most by 0.02. Larger cells weren't tried in compounds. A search with three times the starts and no symmetry changed one of 13 cases drawn at random, none of them an interstitial, by over 0.01 eV. That was Ni in TiN, by 0.06, which can leave its site in several directions. A metal's expansion is an estimate, corrected by the finer mesh's stress and a guessed stiffness, and can differ by 0.05 Å from its relaxed structure's. Any checks and tests that are quoted were made in another program, our DFT code, on like cells. On six nonmagnetic solutes in metals, the two programs' segregation energies differed on average by 0.005 eV (6%) in r²SCAN, and 0.006 (9%) in PBEsol and RPBE.", "segregation_energy_on_the_site_nearest_the_fault's_middle_eV": {"r2SCAN": -0.129, "PBEsol": -0.105, "RPBE": -0.098}, "agreement": "The methods agree on the sign. They span 0.031, or 28% of their mean size.", "sites": [{"height_ang": 0.0, "segregation_energy_eV": {"r2SCAN": -0.129, "PBEsol": -0.105, "RPBE": -0.098}, "r2SCAN": {"without_the_guest": {"neighbours_ang": "6 Al at 2.877, 6 Al at 2.891"}, "neighbours_ang": "6 Al at 2.856, 6 Al at 2.878", "move_off_the_site_ang": 0.0, "bader_charge_e": 1.5, "segregation_on_the_coarser_mesh_eV": -0.117}}, {"height_ang": -2.33, "segregation_energy_eV": {"r2SCAN": -0.095, "PBEsol": -0.112, "RPBE": -0.1}, "r2SCAN": {"without_the_guest": {"neighbours_ang": "6 Al at 2.889, 3 Al at 2.898, 3 Al at 2.913"}, "neighbours_ang": "9 Al at 2.876, 3 Al at 2.916", "move_off_the_site_ang": 0.03, "bader_charge_e": 1.5, "segregation_on_the_coarser_mesh_eV": -0.125}}, {"height_ang": -4.69, "segregation_energy_eV": {"r2SCAN": 0.014}, "r2SCAN": {"without_the_guest": {"neighbours_ang": "3 Al at 2.878, 6 Al at 2.889, 3 Al at 2.896"}, "neighbours_ang": "3 Al at 2.874, 6 Al at 2.880, 3 Al at 2.885", "move_off_the_site_ang": 0.01, "bader_charge_e": 1.6, "segregation_on_the_coarser_mesh_eV": 0.014}}, {"height_ang": -7.06, "role": "the reference", "stands_at_eV": 0.0, "r2SCAN": {"without_the_guest": {"neighbours_ang": "9 Al at 2.888, 3 Al at 2.892"}, "neighbours_ang": "9 Al at 2.880, 3 Al at 2.885", "move_off_the_site_ang": 0.01, "bader_charge_e": 1.5}}], "clean_fault_r2SCAN": {"energy_mJ_per_m2": 70.6, "expansion_along_the_normal_ang": -0.05, "volume_for_each_site_ang3": 17.01}, "perfect_crystal_r2SCAN": {"space_group": "Pm-3m (221)", "unstrained_cell_to_which_the_indices_refer": {"a_ang": 4.086, "b_ang": 4.086, "c_ang": 4.086, "alpha": 90.0, "beta": 90.0, "gamma": 90.0}, "bulk_modulus_at_fixed_shape_and_sites_GPa": 94}, "structures_r2SCAN": {"about": "The atoms are those nearest the guest, in Å from it, with z along the fault's normal.", "cell_ang": [[8.668, -5.004, 0.0], [0.0, 10.009, 0.0], [0.0, 0.0, 32.944]], "at_a_height_of_0.0_ang": ["Mg 0.000 0.000 0.000", "Al -1.437 -0.830 -2.324", "Al 0.000 1.660 -2.324", "Al 1.437 -0.830 -2.324", "Al 1.437 -0.830 2.324", "Al 0.000 1.660 2.324", "Al -1.437 -0.830 2.324", "Al 1.371 2.531 0.000", "Al 2.877 -0.078 0.000", "Al -1.506 -2.452 0.000", "Al 1.506 -2.452 0.000", "Al -2.877 -0.078 0.000", "Al -1.371 2.531 0.000", "Sc 2.907 1.679 -2.330", "Sc 2.907 1.679 2.330", "Sc 0.000 -3.357 -2.330", "Sc 0.000 -3.357 2.330", "Sc -2.907 1.679 -2.330", "Sc -2.907 1.679 2.330", "Al -4.243 -2.449 0.000", "Al 0.000 4.899 0.000", "Al 4.243 -2.449 0.000", "Al 1.448 0.836 -4.687", "Al 0.000 -1.672 -4.687", "Al -1.448 0.836 -4.687", "Al -1.448 0.836 4.687", "Al 0.000 -1.672 4.687", "Al 1.448 0.836 4.687", "Al 4.330 -0.826 -2.340", "Al -2.881 -3.337 -2.340"], "at_the_reference": ["Mg 0.000 0.000 0.000", "Al 2.879 -0.001 -0.002", "Al 1.438 2.494 -0.002", "Al 1.441 -2.493 -0.002", "Al -1.441 -2.493 -0.002", "Al -1.438 2.494 -0.002", "Al -2.879 -0.001 -0.002", "Al 1.441 0.832 2.352", "Al 0.000 -1.664 2.352", "Al -1.441 0.832 2.352", "Al -1.441 -0.832 -2.356", "Al 0.000 1.664 -2.356", "Al 1.441 -0.832 -2.356", "Sc 2.903 1.676 -2.364", "Sc 0.000 -3.353 -2.364", "Sc -2.903 1.676 -2.364", "Sc -2.903 -1.676 2.368", "Sc 2.903 -1.676 2.368", "Sc 0.000 3.353 2.368", "Al -1.448 -0.836 4.704", "Al 0.000 1.672 4.704", "Al 1.448 -0.836 4.704", "Al -4.333 -2.502 -0.003", "Al 0.000 5.003 -0.003", "Al -1.451 -4.165 2.360", "Al -2.882 3.339 2.360", "Al 4.333 0.826 2.360", "Al 4.333 -2.502 -0.003", "Al -4.333 0.826 2.360", "Al 2.882 3.339 2.360"]}, "run_times": ["r²SCAN relaxation of the perfect crystal, in VASP (4 atoms): 449 s on 16 vCPUs (AMD EPYC).", "a search of a boundary's structures on the learned potential PET-MAD (56 atoms): 53 s on 16 vCPUs (AMD EPYC).", "r²SCAN relaxation of a fault, with single points of it and of the perfect crystal, in VASP (56 atoms): 11,438 s on 32 vCPUs (AMD EPYC).", "a search of a guest's sites and forms on the learned potential PET-MAD (168 atoms): 57 s on 16 vCPUs (AMD EPYC).", "r²SCAN runs of the wide cell without a guest, in VASP, 2 runs (168 atoms): 3,236 to 6,261 s each on 32 vCPUs (AMD EPYC).", "r²SCAN relaxation and single point of a guest at one site, in VASP, 4 runs (168 atoms): 4,327 to 6,050 s each on 32 vCPUs (AMD EPYC, Intel Xeon).", "PBEsol search for the perfect crystal's volume, in VASP (4 atoms): 79 s on 16 vCPUs (AMD EPYC).", "PBEsol single points on r²SCAN's structures, in VASP, 3 runs (168 atoms): 2,398 to 3,498 s each on 32 vCPUs (AMD EPYC).", "RPBE search for the perfect crystal's volume, in VASP (4 atoms): 104 s on 16 vCPUs (AMD EPYC).", "RPBE single points on r²SCAN's structures, in VASP, 3 runs (168 atoms): 2,441 to 4,433 s each on 32 vCPUs (AMD EPYC)."]}